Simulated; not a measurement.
{"material": "amorphous Si₈₁Ta₁₂Ti₇ oxide", "family": "silicate, aluminate and oxynitride glasses", "design": {"Al": 0, "Mg": 0, "Sr": 0, "La": 0, "Y": 0, "Sc": 0, "Ta": 12, "Ti": 7, "nitrogen": 0}, "nominal_atomic_percent": {"Si": 26.47, "Ta": 3.92, "Ti": 2.29, "O": 67.32}, "method": "One small cell of this glass, which a learned potential quenched from the melt. r²SCAN in the DFT code relaxed the atoms without spin, in a cell whose volume the potential had set, and HSE06 was run on the result. A gap lies between a cell's highest filled and lowest empty levels at Γ, so tail and defect states count. The formation energy is from the elements' crystals and O₂ and N₂ molecules, with no correction. The quench is many orders of magnitude faster than any real melt's, and the glass has no hydrogen or pores, so a deposited film may be denser or lighter. This composition may crystallise or unmix when it is really melted.", "check_against_measurements": "None of these values has been checked against measurements.", "atoms_in_the_cell": {"O": 54, "Si": 21, "Ta": 4, "Ti": 1}, "shows_crystalline_order": false, "formation_energy_ev_per_atom": -2.89, "r2scan_gap_ev": 4.759, "hse06_gap_ev": 5.934, "relaxation": {"converged": true, "steps": 10, "energy_change_ev": -0.135, "largest_force_left_ev_per_angstrom": 0.031}, "structure_from_the_learned_potential": {"cubic_cell_side_angstrom": 10.793, "positions_angstrom": {"O": [[2.199, 5.516, 7.107], [2.368, 2.611, 8.854], [3.407, 3.671, 1.062], [0.345, 4.838, 9.165], [2.986, 5.058, 9.609], [9.505, 4.923, 0.842], [10.368, 6.256, 2.832], [2.801, 5.926, 2.555], [7.494, 2.658, 6.513], [3.506, 8.336, 1.948], [3.804, 1.712, 4.574], [1.469, 8.951, 6.921], [6.679, 0.72, 0.77], [0.602, 7.028, 0.494], [3.212, 10.162, 8.436], [0.931, 9.391, 9.568], [4.035, 8.27, 9.971], [5.617, 9.277, 0.891], [5.994, 3.084, 0.198], [5.694, 9.571, 8.141], [3.867, 7.811, 7.389], [10.295, 2.632, 10.469], [7.351, 7.392, 2.415], [4.343, 1.424, 10.25], [2.089, 2.689, 6.258], [1.018, 1.414, 4.351], [10.683, 2.782, 7.803], [0.991, 4.475, 1.5], [8.017, 2.772, 1.726], [9.704, 7.735, 9.493], [10.148, 3.347, 3.461], [5.209, 3.592, 8.657], [1.338, 8.225, 3.168], [1.069, 0.592, 7.709], [9.117, 1.241, 4.871], [8.557, 3.898, 8.944], [4.957, 0.349, 2.732], [5.169, 6.69, 0.917], [7.706, 0.065, 6.884], [1.449, 7.07, 8.844], [6.4, 1.11, 4.793], [6.882, 5.449, 7.122], [6.721, 1.13, 9.026], [7.452, 7.063, 10.604], [10.21, 1.256, 2.258], [8.884, 8.929, 0.949], [7.288, 9.994, 2.79], [0.526, 6.959, 5.569], [3.206, 7.416, 4.678], [7.924, 9.551, 9.323], [6.796, 5.007, 1.736], [9.289, 8.705, 3.673], [5.655, 2.884, 2.937], [2.381, 3.583, 3.611]], "Si": [[6.099, 10.47, 1.834], [7.719, 1.243, 5.732], [1.628, 9.969, 8.183], [5.938, 1.524, 10.402], [4.257, 8.93, 8.496], [8.253, 8.748, 2.455], [8.428, 8.341, 10.276], [2.315, 2.354, 4.686], [4.503, 8.135, 0.701], [6.748, 6.508, 1.194], [2.487, 4.379, 2.201], [2.761, 7.462, 3.088], [7.031, 10.455, 8.315], [5.209, 1.557, 3.8], [0.466, 7.849, 9.862], [10.138, 3.55, 9.121], [10.764, 5.79, 1.351], [6.563, 3.436, 1.708], [1.385, 2.164, 7.62], [1.754, 5.484, 8.678], [10.295, 1.744, 3.832]], "Ta": [[3.768, 3.31, 9.93], [6.966, 3.892, 7.861], [9.83, 3.055, 1.513], [2.297, 7.305, 6.37]], "Ti": [[10.684, 7.58, 3.999]]}}, "structure_relaxed_by_dft": {"cubic_cell_side_angstrom": 10.793, "positions_angstrom": {"O": [[2.194, 5.497, 7.116], [2.37, 2.677, 8.827], [3.415, 3.687, 1.049], [0.345, 4.832, 9.184], [2.947, 5.102, 9.649], [9.466, 4.917, 0.877], [10.401, 6.251, 2.824], [2.77, 5.914, 2.562], [7.499, 2.669, 6.509], [3.528, 8.316, 1.993], [3.8, 1.714, 4.558], [1.5, 8.98, 6.908], [6.631, 0.712, 0.752], [0.575, 7.014, 0.454], [3.204, 10.139, 8.508], [0.888, 9.388, 9.552], [4.041, 8.227, 10.007], [5.643, 9.235, 0.919], [6.018, 3.101, 0.169], [5.676, 9.583, 8.2], [3.852, 7.813, 7.419], [10.333, 2.628, 10.476], [7.406, 7.402, 2.427], [4.317, 1.473, 10.205], [2.091, 2.682, 6.234], [1.004, 1.396, 4.35], [10.696, 2.788, 7.793], [0.972, 4.448, 1.469], [8.021, 2.736, 1.707], [9.665, 7.731, 9.459], [10.149, 3.328, 3.454], [5.186, 3.692, 8.664], [1.344, 8.232, 3.169], [1.105, 0.601, 7.723], [9.109, 1.24, 4.878], [8.581, 3.89, 8.954], [4.96, 0.322, 2.747], [5.193, 6.664, 0.972], [7.672, 0.061, 6.883], [1.397, 7.087, 8.774], [6.402, 1.14, 4.787], [6.95, 5.397, 7.119], [6.699, 1.161, 9.013], [7.442, 7.078, 10.616], [10.195, 1.231, 2.266], [8.902, 8.926, 0.936], [7.327, 10.02, 2.776], [0.552, 6.998, 5.546], [3.207, 7.388, 4.698], [7.912, 9.58, 9.344], [6.833, 5.002, 1.745], [9.342, 8.765, 3.663], [5.658, 2.864, 2.9], [2.35, 3.547, 3.567]], "Si": [[6.106, 10.453, 1.842], [7.714, 1.254, 5.74], [1.636, 9.964, 8.194], [5.907, 1.533, 10.389], [4.249, 8.91, 8.536], [8.294, 8.769, 2.453], [8.418, 8.349, 10.275], [2.301, 2.338, 4.659], [4.517, 8.101, 0.74], [6.784, 6.518, 1.223], [2.47, 4.372, 2.178], [2.757, 7.444, 3.116], [7.015, 10.47, 8.328], [5.206, 1.549, 3.783], [0.428, 7.848, 9.828], [10.154, 3.533, 9.131], [10.745, 5.776, 1.328], [6.574, 3.439, 1.69], [1.393, 2.174, 7.606], [1.733, 5.498, 8.68], [10.282, 1.733, 3.833]], "Ta": [[3.772, 3.366, 9.903], [6.995, 3.865, 7.885], [9.837, 3.027, 1.522], [2.28, 7.299, 6.386]], "Ti": [[10.688, 7.581, 3.976]]}}, "run_times": ["a learned potential's quench at 7 K/ps in LAMMPS, 4 melts to a run, 4 runs (401 atoms): 3,520 to 3,605 s each on 4 vCPUs (AMD EPYC).", "a learned potential's quench of 6 small cells in LAMMPS (80 atoms): 191 s on 4 vCPUs (AMD EPYC).", "r²SCAN relaxation, 6 runs (79 to 80 atoms): 71 to 114 s each on 16 vCPUs (Intel Xeon).", "r²SCAN single point, 6 runs (79 to 80 atoms): 8 to 13 s each on 16 vCPUs (Intel Xeon).", "HSE06 single point, 6 runs (79 to 80 atoms): 19 to 44 s each on 16 vCPUs (Intel Xeon)."]}